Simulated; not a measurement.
{"reaction": "Ir(hfac)(CO)2 + CH3OH → IrH(CH3O)(hfac)(CO)2", "what": "Oxidative addition in the gas: the metal inserts into the O–H bond of CH3OH.", "abbreviations": {"hfac": "hexafluoroacetylacetonate, C5HO2F6"}, "about": "One reaction of two uncharged molecules in the gas. The first is a precursor for atomic layer or chemical vapour deposition, a fragment of one or the product of its earlier exchanges, and the other a co-reactant, etchant, by-product or radical that it may meet. Such reactions run where doses overlap, and are only analogues of those on a surface. The reaction was listed by rule, so the same pair may react faster in another way, and its molecules may never have been made. Each is taken as a monomer, though some, such as BH3 and many of Al's, dimerise. Formulas show which atoms are joined, and no multiple bonds.", "method": {"program": "PySCF 2.15.1, in Gaussian basis sets with density fitting. Elements beyond Kr have scalar-relativistic core potentials, and lighter ones no relativity.", "search": "The learned potential OrbMol-v2 searched each molecule's shapes, conformers and spins. It sought the path from random guesses with the bonds half made, and by drawing the free molecules together, and followed each saddle down on both sides. Isomers of one complex are taken to interconvert freely.", "structures": "The lowest few forms of each molecule and the lowest path's saddles were relaxed in ωB97X-D3(BJ), in def2-TZVP with def2-SVP on C and H. So were that path's intermediates, and the reactants' complex and the deepest one where the potential binds them by over 34 kJ/mol, in one whole spin. That functional also gave the harmonic vibrations (by finite differences), the dipoles, the Mayer bond orders and the Hirshfeld charges, whose free atoms are spherical, spin-restricted Hartree–Fock ones.", "energies": "Single points on those structures in def2-TZVPD, with no counterpoise correction. ωB97M-V is the main method, and each molecule has the spin that is lowest in it. Open shells are unrestricted, and so is a singlet saddle, pair's complex or molecule with a partly filled d shell, where ωB97X-D3(BJ) finds that lower. Those states were tested for stability only in that functional, from which the others start. The d⁰ molecules of Cr, Ru and Os were tested too, unless a doubt says otherwise, but are taken as open shells only where all four functionals prefer that by 8 kJ/mol or more, since exact exchange favours it. Other singlet molecules are restricted and untested. r²SCAN has no exact exchange, and usually puts barriers too low. Spin–orbit coupling is left out, but for the levels of free O, OH and halogen atoms, which are from separate first-order PBE0 runs in our DFT code.", "thermal_terms": "Ideal gases at 1 bar, of rigid rotors with unscaled harmonic vibrations, each in one conformer. The entropy of modes under about 100 cm⁻¹ is damped by Grimme's formula. All the methods share these terms.", "rates": "Transition-state theory from the free reactants over each saddle, with Eckart's tunnelling. That is in series with their meeting, as hard spheres 5 Å across, and with the products' parting, by detailed balance with such a meeting (or for a single product, with its falling apart at kT/h). They're forward rates, in the limit of high pressure, with any complex in a steady state. An error of 10 kJ/mol changes one eightfold at 300 °C. The shared entropies' error can be tenfold too, and isn't in the spread."}, "known_errors": ["Against measurements on small molecules, ωB97M-V missed three of our five marks. Its reaction enthalpies are off by 7 kJ/mol on average (8%) in 27 cases with no transition metal, which passed, and by 20 (24%) in 14 with one, which missed. Its 16 rates of abstraction are off threefold on average, which passed. Its 12 other rates are off twentyfold, and their changes between like cases by 106%, which missed. The worst are its only two of transition metals: Ti(NMe2)4 with NH3 is ten million times too slow, for no known reason, and Fe(CO)4 with H2, which changes spin, 20,000 times too fast. Its 20 activation energies are off by 7 kJ/mol (42%), which missed. In that order CCSD(T), which lacks that Ti case, is off by 6%, 16%, elevenfold, eightfold and 21%. Four more cases have no calculated rate. Nearly all the rates are of silanes and germanes, and none is of Mo, W, Ru, Rh or Ir, nor of an exchange between centres, a silylation, an addition to an oxo or a transfer of O.", "In 47 random cases with a rate, most of them small, a separate search from other random starts gave one over ten times higher in 1 (2%), by 300,000 times, and over ten times lower in 2.", "DFT refines only the potential's lowest saddle for a stage, unless that fails. "], "molecules": {"Ir(hfac)(CO)2": {"spin": "singlet", "charges_e": ["Ir +0.10"], "dipole_D": 0.32, "symmetry_number": 2}, "CH3OH": {"spin": "singlet", "reacting_bonds": ["O–H 0.96 Å, order 0.98"], "charges_e": ["O -0.26"], "dipole_D": 1.78, "symmetry_number": 1}, "IrH(CH3O)(hfac)(CO)2": {"spin": "singlet", "reacting_bonds": ["Ir–O 1.98 Å, order 0.70", "Ir–H 1.56 Å, order 0.89"], "charges_e": ["Ir +0.30"], "dipole_D": 2.73, "symmetry_number": 1}}, "the_parted_bond_in_the_product": "O–H 2.59 Å, order 0.00", "reaction_enthalpy_at_298_K_kJ_mol": {"ωB97M-V": 26.0, "PW6B95-D3(BJ)": 40.4, "PBE0-D3(BJ)": 33.7, "r²SCAN-D4": 10.8, "range": "29.6 kJ/mol, 107% of their mean size", "signs": "agree"}, "of_which_zero_point_kJ_mol": 0.3, "reaction_entropy_at_298_K_J_mol_K": -171.2, "ωB97M-V_reaction_free_energy_at_1_bar_kJ_mol": {"100 °C": 90.4, "200 °C": 108.1, "300 °C": 125.7, "400 °C": 143.2}, "paths": [{"whole_spin": "singlet", "tries": 264, "path": "The lowest found. A lower one may exist.", "stages": [{"saddle_between": "the reactants' complex and the product, by descents on the potential, whose saddle is like this one", "imaginary_mode_cm-1": "1388i", "enthalpy_over_the_free_reactants_at_298_K_kJ_mol": {"ωB97M-V": 154.0, "PW6B95-D3(BJ)": 161.9, "PBE0-D3(BJ)": 152.0, "r²SCAN-D4": 128.1, "range": "33.8 kJ/mol, 23% of their mean size", "signs": "agree"}, "of_which_zero_point_kJ_mol": -8.0, "entropy_at_298_K_J_mol_K": -158.0, "parting": ["O–H 1.38 Å, order 0.35"], "forming": ["Ir–O 2.06 Å, order 0.53", "Ir–H 1.65 Å, order 0.61"], "charge_on_the_first_reactants_atoms_e": 0.03, "structure_Å": "Ir 0.00 0.00 0.00; C -1.26 -0.30 -1.36; O -1.98 -0.49 -2.22; C -0.22 1.84 -0.19; O -0.36 2.96 -0.30; O 0.38 -2.02 0.11; C 0.27 -2.79 1.12; C -0.32 -2.57 2.35; H -0.29 -3.38 3.08; C -0.99 -1.37 2.70; O -1.15 -0.35 2.01; C -1.62 -1.28 4.11; F -2.93 -0.99 4.02; F -1.02 -0.30 4.81; F -1.51 -2.41 4.82; C 0.89 -4.17 0.83; F 0.26 -4.76 -0.20; F 0.82 -5.01 1.88; F 2.19 -4.04 0.50; C 2.27 1.30 1.55; H 3.25 1.11 2.00; H 2.38 2.09 0.79; H 1.57 1.65 2.33; O 1.81 0.08 0.98; H 1.60 0.15 -0.38"}]}], "rates": {"°C": [100, 200, 300, 400], "log10_rate_constant_cm3_per_molecule_and_s": {"ωB97M-V": [-35.6, -31.2, -28.3, -26.2], "PW6B95-D3(BJ)": [-36.7, -32.1, -29.0, -26.8], "PBE0-D3(BJ)": [-35.3, -31.0, -28.1, -26.0], "r²SCAN-D4": [-32.0, -28.4, -25.9, -24.2], "range": [4.7, 3.7, 3.1, 2.6]}, "ωB97M-V_log10_chance_per_collision": [-26.2, -21.9, -19.0, -16.9], "ωB97M-V_limited_at_300_°C_by": "a saddle", "ωB97M-V_tunnelling_factor_at_the_highest_saddle": [4.8, 2.4, 1.8, 1.5]}, "doubts": ["A single product has to lose its energy in collisions, so at a reactor's low pressure the rate can be far lower, or the product may fall apart in another way."], "run_times": ["search over shapes, conformers and spins, with the learned potential OrbMol-v2, 2 runs (6 to 19 atoms): 12 to 81 s each on 4 vCPUs (AMD EPYC).", "ωB97X-D3(BJ) relaxations and vibrations, and single points in four functionals, in PySCF, 2 runs (19 to 25 atoms): 2,594 to 8,527 s each on 32 vCPUs (AMD EPYC).", "ωB97X-D3(BJ) relaxations and vibrations, and single points in four functionals, in PySCF (6 atoms): 31 s on 4 vCPUs (AMD EPYC).", "search over shapes, conformers and spins, with the learned potential OrbMol-v2 (25 atoms): 220 s on 16 vCPUs (AMD EPYC).", "search for a reaction's path, with the learned potential OrbMol-v2, 3 runs (25 atoms): 603 to 1,361 s each on 16 vCPUs (AMD EPYC, Intel Xeon).", "ωB97X-D3(BJ) saddle search and vibrations, and single points in four functionals, in PySCF (25 atoms): 5,119 s on 32 vCPUs (AMD EPYC)."]}